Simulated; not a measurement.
{"property": "segregation of a dopant, solute or vacancy to a planar fault", "host": "Ge", "host_structure": "diamond-cubic", "fault": "coherent twin boundary on (1 1 1)", "guest": "Si on a site of Ge, neutral", "series": ["Guests on sites of Ge at the coherent twin boundary on (1 1 1) in diamond-cubic Ge"], "definition": "A segregation energy is that of the cell with the guest at a site, less that with it at the reference, 7.8 Å from the fault's middle. A negative one means that the fault binds the guest. The record is for this charge alone, which needn't be the stable one.", "method": "r²SCAN in VASP 6.6.1, with plane waves and PAW, in a fixed periodic cell of 240 sites, in which the faults lie 16 Å apart and the guest 13.9 Å from its images. The learned potential PET-MAD, which knows no charge, relaxed 20 starts, with the guest or its neighbours pushed off each site. r²SCAN relaxed every atom, from each ideal site, shaken and without symmetry. It took the PAW files Ge and Si, and our own optimiser moved the atoms. Any Bader charges are critic2's, on VASP's grid, and any moments are within the PAW spheres. The plane waves had a cutoff of 350 eV, with Gaussian smearing of 0.01 eV, and energies are taken to zero width. The k-mesh was 2×2×1, shifted off Γ. Each final structure was run with and without spin, unless it had closed shells and a gap of over 0.4 eV, and the lower state kept. HSE06 and PBEsol repeated the main sites as single points on r²SCAN's structures, at 350 and 350 eV. The structures were scaled by 1.004 for PBEsol, which brings the pure host to that functional's own volume. HSE06 began from r²SCAN's spin, at the one k-point (¼, ¼, ¼) and with a coarser grid for the orbitals, and its energies add r²SCAN's change from those to its own mesh and grid. There is no spin–orbit coupling, and no vibration or temperature. Neighbours are listed out to 3.00 Å, or to 1.22 times the nearest one's distance if that is more. The clean fault's and the perfect crystal's values are from smaller cells, with their own meshes and cutoffs.", "known_errors": "No segregation energy has been checked against a measurement. Wider or longer cells moved ten guests' energies by 0.003 eV (3%) on average, and at most by 0.019. A search with about three times the starts, and harder shakes, changed one of 32 cases drawn at random by over 0.01 eV: an interstitial H, by 0.08. None of those guests had a lone pair. Any checks and tests that are quoted were made in another program, our DFT code, on like cells. On 33 cases in semiconductors, the two programs' segregation energies differed on average by 0.005 eV (2%) in r²SCAN and 0.004 (2%) in HSE06, and at most by 0.04 of 1.5 eV.", "segregation_energy_on_the_site_nearest_the_fault's_middle_eV": {"r2SCAN": 0.01, "HSE06": 0.01, "PBEsol": 0.009}, "agreement": "Every method is within 0.01 of zero.", "lowest_site_near_the_fault": {"height_ang": -2.06, "segregation_energy_eV": {"r2SCAN": -0.006, "HSE06": -0.005, "PBEsol": -0.007}}, "sites": [{"height_ang": -1.24, "segregation_energy_eV": {"r2SCAN": 0.01, "HSE06": 0.01, "PBEsol": 0.009}, "r2SCAN": {"without_the_guest": {"stacking": "hexagonal", "neighbours_ang": "3 Ge at 2.460, 1 Ge at 2.479"}, "neighbours_ang": "3 Ge at 2.418, 1 Ge at 2.438", "move_off_the_site_ang": 0.0, "bader_charge_e": 0.3, "gap_on_a_mesh_that_misses_the_band_edges_eV": 0.92}}, {"height_ang": -2.06, "segregation_energy_eV": {"r2SCAN": -0.006, "HSE06": -0.005, "PBEsol": -0.007}, "r2SCAN": {"without_the_guest": {"stacking": "cubic", "neighbours_ang": "4 Ge at 2.459"}, "neighbours_ang": "4 Ge at 2.418", "move_off_the_site_ang": 0.0, "bader_charge_e": 0.3, "gap_on_a_mesh_that_misses_the_band_edges_eV": 0.92}}, {"height_ang": -4.52, "segregation_energy_eV": {"r2SCAN": -0.002}, "r2SCAN": {"without_the_guest": {"stacking": "cubic", "neighbours_ang": "4 Ge at 2.458"}, "neighbours_ang": "4 Ge at 2.417", "move_off_the_site_ang": 0.0, "bader_charge_e": 0.3, "gap_on_a_mesh_that_misses_the_band_edges_eV": 0.93}}, {"height_ang": -5.33, "segregation_energy_eV": {"r2SCAN": 0.0}, "r2SCAN": {"without_the_guest": {"stacking": "cubic", "neighbours_ang": "4 Ge at 2.459"}, "neighbours_ang": "4 Ge at 2.418", "move_off_the_site_ang": 0.0, "bader_charge_e": 0.3, "gap_on_a_mesh_that_misses_the_band_edges_eV": 0.93}}, {"height_ang": -7.79, "role": "the reference", "stands_at_eV": 0.0, "r2SCAN": {"without_the_guest": {"stacking": "cubic", "neighbours_ang": "4 Ge at 2.459"}, "neighbours_ang": "4 Ge at 2.418", "move_off_the_site_ang": 0.0, "bader_charge_e": 0.3, "gap_on_a_mesh_that_misses_the_band_edges_eV": 0.93}}], "change_in_the_fault's_energy_for_each_percent_of_those_sites_mJ_per_m2": {"about": "It's an estimate for dilute guests spread at random, with no segregation. One part sums the energies on the 6 atomic planes of Ge nearest the fault, and is uncertain by about 0.3, from the reference alone. The other is from the clean fault's energies in our DFT code under biaxial strains of ±2%, as each per cent changes the lattice by −0.047%, taken as alike along all axes.", "r2SCAN": -0.2, "its_parts": {"from_the_sites": 0.1, "from_the_lattice": -0.2}}, "relaxation_volume_at_the_reference_from_the_cell's_pressure_r2SCAN_ang3": -3.2, "clean_fault_r2SCAN": {"energy_mJ_per_m2": 33.8, "expansion_along_the_normal_ang": 0.009, "volume_for_each_site_ang3": 22.92}, "perfect_crystal_r2SCAN": {"space_group": "Fd-3m (227)", "unstrained_cell_to_which_the_indices_refer": {"a_ang": 5.68, "b_ang": 5.68, "c_ang": 5.68, "alpha": 90.0, "beta": 90.0, "gamma": 90.0}, "bulk_modulus_at_fixed_shape_and_sites_GPa": 73, "unstrained_gap_on_its_own_denser_mesh_eV": 0.37}, "structures_r2SCAN": {"about": "The atoms are those nearest the guest, in Å from it, with z along the fault's normal.", "cell_ang": [[12.049, -6.957, 0.0], [0.0, 13.913, 0.0], [0.0, 0.0, 32.812]], "at_a_height_of_-1.24_ang": ["Si 0.000 0.000 0.000", "Ge 1.974 1.140 -0.806", "Ge 0.000 -2.280 -0.806", "Ge -1.975 1.139 -0.806", "Ge 0.000 0.001 2.438", "Ge 2.003 1.156 -3.267", "Ge -2.003 1.156 -3.266", "Ge 0.001 -2.314 -3.266", "Ge -2.004 -3.468 0.002", "Ge 2.002 3.470 0.002", "Ge 4.006 -0.001 0.002", "Ge 2.004 -3.469 0.002", "Ge -4.006 -0.001 0.001", "Ge -2.002 3.470 0.001", "Ge 2.003 1.156 3.293", "Ge -0.001 -2.312 3.293", "Ge -2.003 1.156 3.293"], "at_the_reference": ["Si 0.000 0.000 0.000", "Ge -0.001 -0.001 2.417", "Ge 1.974 1.140 -0.805", "Ge -1.975 1.140 -0.805", "Ge -0.001 -2.281 -0.804", "Ge 2.003 -1.156 3.267", "Ge 0.000 2.312 3.267", "Ge 2.003 1.155 -3.268", "Ge -2.003 -1.156 3.268", "Ge 0.000 -2.312 -3.268", "Ge -2.003 1.156 -3.268", "Ge 2.002 3.469 0.000", "Ge 4.006 -0.001 0.000", "Ge -2.003 -3.470 0.000", "Ge 2.003 -3.470 -0.001", "Ge -4.006 -0.001 -0.001", "Ge -2.003 3.470 -0.001"]}, "run_times": ["r²SCAN relaxation of the perfect crystal, in VASP (2 atoms): 169 s on 16 vCPUs (AMD EPYC).", "r²SCAN relaxation of a fault, with single points of it and of the perfect crystal, in VASP (20 atoms): 282 s on 32 vCPUs (AMD EPYC).", "a search of a guest's sites and forms on the learned potential PET-MAD (240 atoms): 80 s on 16 vCPUs (AMD EPYC).", "r²SCAN runs of the wide cell without a guest, in VASP, 2 runs (240 atoms): 654 to 3,998 s each on 32 vCPUs (AMD EPYC).", "r²SCAN relaxation and single point of a guest at one site, in VASP, 5 runs (240 atoms): 1,745 to 2,370 s each on 32 vCPUs (AMD EPYC).", "HSE06 single points on r²SCAN's structures, in VASP, 3 runs (240 atoms): 4,428 to 6,685 s each on 32 vCPUs (AMD EPYC).", "PBEsol search for the perfect crystal's volume, in VASP (2 atoms): 15 s on 16 vCPUs (AMD EPYC).", "PBEsol single points on r²SCAN's structures, in VASP, 3 runs (240 atoms): 403 to 537 s each on 32 vCPUs (AMD EPYC, Intel Xeon)."]}